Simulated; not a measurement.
{"material": "P6/mmm TaB₂(10-12) on Pnma Sr₃GeO(010)", "family": "metals on semiconductors and insulators", "design": {"substrate": "Sr3GeO", "film": "TaB2", "fit": 1}, "method": "One abrupt interface between two stoichiometric slabs in vacuum, at 0 K, with the film strained to the substrate. Indices are on the axes of each space group's standard setting. Each crystal was relaxed beforehand in r²SCAN+rVV10 in VASP. The learned potential PET-MAD ranked its faces and endings, and with D3 chose the arrangement, and but for magnetic metals and some other magnets set the film's thinning and inner displacements and each slab's far face, which DFT holds as they are. r²SCAN+rVV10 in our DFT code (PAW, 480 eV, dipole correction) relaxed up to 6 Å on each side of the interface, and the same atoms of each slab alone, for up to three pairs of endings. The values are those of the pair with the highest work of separation less the cost of its two cuts, which is the potential's less what the bare slabs gain in DFT. Band edges are those of the unstrained bulk crystals in HSE06, plus any spin–orbit shift from r²SCAN in VASP, lined up by the atoms' potentials in each slab's middle, and followed to the interface along any field there.", "check_against_measurements": {"summary": "The barriers were compared with published measurements on 249 pairs, whatever face was measured and with a pair's two barriers related by its measured gap, and were 0.45 eV off for electrons and 0.53 for holes (root mean square), with the largest misses on wide gaps. Their differences between two substrates under one metal beat predicting none, though for electrons only narrowly without the gaps of over 5 eV, but those between two metals on one substrate didn't: they were 0.44 eV off against 0.38, though 70% of those measured at 0.2 eV or more had the right sign. The works were compared with those of 62 pairs, mostly from liquid drops on ceramics or glass and then raised by 28% (the median by which the solid metals' calculated surface energies exceed their liquids' measured surface tensions), and were 0.76 J/m² too high on average, most of all on nitrides, SiC and diamond, and their differences were worse than predicting none (1.04 against 0.54 J/m²). The dipole is unchecked. Where two metals' barriers were calculated to differ by 0.65 eV or more, the measured difference was typically a third of that, so a ranking of metals is the calculation's, and may not hold in real contacts. The 25 electron barriers that were calculated at 0.6 eV or less, with 1.5 eV or more for holes, were 0.5 eV too low on average. About a fifth of the library was added after this comparison: most of its magnets, ordered alloys and semimetals, every crystal of over 24 atoms, and those with Pr, Nd or a noble gas. Eleven electron barriers with those metals, seven of them Cr's, were then 0.77 eV off, or 0.43 without Cr on BN, which was 2.2 eV too low. Three more were stopped unfinished.", "properties": {"electron barrier": {"bar": "missed, with an error in a change of substrate of 0.63 eV, against a bar of 0.40 and 1.31 for predicting no change", "least_change_taken_as_resolved": "0.65 eV"}, "hole barrier": {"bar": "missed, with an error in a change of substrate of 0.80 eV, against a bar of 0.40 and 1.71 for predicting no change", "least_change_taken_as_resolved": "0.8 eV"}}, "failed": {"a barrier's change between two metals on one substrate": "an error of 0.44 eV, against a bar of 0.40 and 0.38 for predicting no change", "work of separation": "an error in a change of 1.04 J/m², against a bar of 0.45 and 0.54 for predicting no change"}}, "known_limit": "Against measurements of liquid metals on crystals with a gap, this method's works of separation did worse than predicting no change. They are those of ideal, clean faces, and can be many times the measured ones, above all on diamond, SiC and nitrides.", "warnings": ["Nothing tests how far the two crystals would react in time, or whether this interface could be grown. Other faces, endings or oxygen contents can give very different values."], "caution": "Some of these results are doubtful; see the notes after them.", "substrate": {"formula": "Sr3GeO", "space_group": "Pnma", "lattice_lengths_A": [7.117, 10.069, 7.128], "face": "(010)", "cells_in_the_ending": 1, "outer_planes_before_relaxing": "Sr₂O, Sr₂Ge₂ at 2.5 Å (the cut goes through a plane of Sr₄O₂, and leaves it partly filled, with Sr₂O)", "on_the_relaxed_bare_face": "each element's outermost atom lies at a depth of 0.0 Å for Sr, 0.2 Å for O and 2.4 Å for Ge", "hse06_gap_eV": 0.66, "r2scan_rvv10_gap_without_spin_orbit_coupling_eV": 0.51, "spin_orbit_coupling_included": true, "bare_ionisation_energy_eV": 1.87, "bare_electron_affinity_eV": 1.21}, "film": {"formula": "TaB2", "space_group": "P6/mmm", "lattice_lengths_A": [3.082, 3.082, 3.31], "face": "(10-12)", "cells_in_the_ending": 1, "outer_planes_before_relaxing": "Ta, B at 0.5 Å, B at 0.9 Å, Ta at 1.4 Å", "on_the_relaxed_bare_face": "each element's outermost atom lies at a depth of 0.0 Å for Ta and 0.1 Å for B", "note": "The lattice lengths are the unstrained crystal's, and the bare levels the strained film's.", "bare_work_function_eV": 4.11}, "fit": "5 cells of TaB₂(10-12) on 2 of Sr₃GeO(010), with [4-2-2-3] along [001], in 101.5 Å² and 220 atoms; the film is strained by +3.3% and +1.5% in the plane and −0.9% along its normal", "values": {"electron_barrier_eV": 0.76, "hole_barrier_eV": -0.1, "work_of_separation_J_per_m2": 1.94, "shortest_distance_across_A": 1.96, "interface_dipole_eV": 2.14}, "standard_errors": {"electron_barrier_eV": 0.2, "hole_barrier_eV": 0.2, "interface_dipole_eV": 0.2}, "definitions": {"electron_barrier_eV": "The substrate's conduction edge less the Fermi level.", "hole_barrier_eV": "The Fermi level less the substrate's valence edge.", "work_of_separation_J_per_m2": "The energy to part the interface into two relaxed slabs, with the film still strained.", "shortest_distance_across_A": "The shortest distance between an atom of the substrate and one of the film.", "interface_dipole_eV": "How far joining raises the film's levels against the substrate's, from where a common vacuum level puts them.", "standard_errors": "Rough allowances for tied endings, a field in a slab, charge in r²SCAN's bands or a semimetal's gap on the k-mesh. They aren't statistical, and leave out the method's own error."}, "search": ["the learned potential PET-MAD, with D3's dispersion, relaxed 64 placings of 2 pairs of endings, and has a work of separation of 1.96 J/m² for this one", "Sr₃GeO ends, before relaxing and in one cell of its face, in Sr₂O, Sr₂Ge₂ at 2.5 Å (the cut goes through a plane of Sr₄O₂, and leaves it partly filled, with Sr₂O)", "TaB₂ ends, before relaxing and in one cell of its face, in Ta, B at 0.5 Å, B at 0.9 Å, Ta at 1.4 Å"], "other_endings": ["in the same DFT with TaB₂ ending in B, B at 0.5 Å, Ta at 0.9 Å, B at 1.4 Å, which ranks 0.58 J/m² behind: electron barrier 0.91 eV, hole barrier −0.25 eV, dipole +2.86 eV and work of separation 1.37 J/m², with a bare work function of 4.98 eV for TaB₂ and B–O nearest across (its joined cell's furthest atom, of Sr, moved 1.99 Å; less sure, for charge in r²SCAN's own bands, a negative barrier, states deep in a bare slab's gap, a rearranged joined cell, a rearranged bare slab and the start of a reaction or of mixing)"], "bonding": "shortest distance across 1.96 Å (Ta–O, the film's atom first); contacts within 1.17 times their covalent radii and 0.7 Å of both atoms' shortest: Ta–O 3.0 per nm² at 1.96–2.22 Å, Ta–Ge 2.0 per nm² at 2.60–2.70 Å, B–Sr 9.9 per nm² at 2.82–3.26 Å, Ta–Sr 3.0 per nm² at 3.17–3.30 Å", "structure": {"cell_A": [[0.0, 7.128, 0.0], [-14.233, 0.0, 0.0], [0.0, 0.0, 50.4]], "symbols": "O Sr Sr Sr Sr Ge Ge Sr Sr O O Sr Sr Sr Sr Ge Ge Sr Sr O O Sr Sr Sr Sr Ge Ge Sr Sr O O Sr Sr Sr Sr Ge Ge Sr Sr O O Sr Sr Sr Sr Ge Ge Sr Sr O O Sr Sr Sr Sr Ge Ge Sr Sr O O Sr Sr Sr Sr Ge Ge Sr Sr O O Sr Sr Sr Sr Ge Ge Sr Sr O O Sr Sr Sr Sr Ge Ge Sr Sr O O Sr Sr Sr Sr Ge Ge Sr Sr O B B Ta B B Ta B B Ta B B Ta B B Ta B B Ta B B Ta B B Ta B B Ta B B Ta B B Ta B B Ta B B Ta B B Ta B B Ta B B Ta B B Ta B B Ta B B Ta B B Ta B B Ta B B Ta B B Ta B B Ta B B Ta B B Ta B B Ta B B Ta B B Ta B B Ta B B Ta B B Ta B B Ta B B Ta B B Ta B B Ta B B Ta B B Ta B B Ta B B Ta", "substrate_atoms": 100, "positions_from_the_learned_potential_A": [[-3.48, 3.91, 6.76], [-5.08, 5.38, 7.0], [-1.61, 5.0, 6.96], [-0.1, 0.61, 9.07], [-3.65, 2.79, 8.79], [-3.26, 6.9, 9.08], [-6.87, 3.67, 9.12], [-1.58, 5.11, 11.21], [-5.11, 5.51, 11.2], [-7.09, 0.05, 11.53], [-3.54, 3.51, 11.61], [-5.51, 2.0, 11.9], [-1.99, 1.58, 11.89], [-7.07, 6.72, 14.09], [-3.51, 3.97, 14.09], [-3.68, 0.03, 14.09], [-0.12, 3.54, 14.09], [-1.95, 1.61, 16.31], [-5.51, 1.95, 16.31], [-3.56, 3.56, 16.61], [-7.12, 0.0, 16.61], [-5.17, 5.52, 16.9], [-1.61, 5.17, 16.9], [-0.04, 0.41, 19.13], [-3.6, 3.16, 19.13], [-3.44, 7.1, 19.13], [-7.0, 3.59, 19.13], [-1.61, 5.17, 21.35], [-5.17, 5.52, 21.35], [-7.12, 0.0, 21.64], [-3.56, 3.56, 21.64], [-5.51, 1.95, 21.94], [-1.95, 1.61, 21.94], [-7.07, 6.72, 24.16], [-3.51, 3.97, 24.16], [-3.68, 0.03, 24.16], [-0.12, 3.54, 24.16], [-1.89, 1.67, 26.49], [-5.39, 1.78, 26.44], [-3.55, 3.59, 26.69], [-7.2, 6.96, 26.75], [-5.25, 5.37, 26.71], [-1.61, 5.35, 27.07], [-0.8, 1.44, 30.26], [-3.96, 3.53, 29.27], [-3.56, 0.03, 28.94], [-6.96, 3.17, 28.73], [-2.02, 5.51, 31.27], [-4.56, 1.18, 31.69], [-3.34, 3.5, 31.77], [-10.59, 3.91, 6.76], [-12.19, 5.38, 7.0], [-8.72, 5.0, 6.96], [-7.22, 0.61, 9.07], [-10.77, 2.79, 8.79], [-10.38, 6.9, 9.08], [-13.99, 3.67, 9.12], [-8.7, 5.11, 11.21], [-12.23, 5.51, 11.2], [-14.21, 0.05, 11.53], [-10.65, 3.51, 11.61], [-12.63, 2.0, 11.9], [-9.1, 1.58, 11.89], [-14.19, 6.72, 14.09], [-10.63, 3.97, 14.09], [-10.79, 0.03, 14.09], [-7.23, 3.54, 14.09], [-9.07, 1.61, 16.31], [-12.62, 1.95, 16.31], [-10.67, 3.56, 16.61], [0.0, 0.0, 16.61], [-12.28, 5.52, 16.9], [-8.72, 5.17, 16.9], [-7.16, 0.41, 19.13], [-10.72, 3.16, 19.13], [-10.56, 7.1, 19.13], [-14.12, 3.59, 19.13], [-8.72, 5.17, 21.35], [-12.28, 5.52, 21.35], [0.0, 0.0, 21.64], [-10.67, 3.56, 21.64], [-12.62, 1.95, 21.94], [-9.07, 1.61, 21.94], [-14.19, 6.72, 24.16], [-10.63, 3.97, 24.16], [-10.79, 0.03, 24.16], [-7.23, 3.54, 24.16], [-8.99, 1.67, 26.46], [-12.67, 2.06, 26.45], [-10.71, 3.6, 26.55], [-14.2, 0.05, 26.52], [-12.34, 5.57, 27.03], [-8.83, 5.02, 27.14], [-6.89, 7.07, 29.26], [-11.26, 2.0, 30.36], [-9.27, 6.37, 31.17], [-13.97, 3.96, 29.15], [-7.99, 3.26, 31.49], [-12.49, 5.55, 31.45], [-13.05, 0.89, 31.41], [-5.53, 2.61, 43.64], [-3.75, 2.61, 43.39], [-4.77, 0.57, 42.84], [-5.88, 5.47, 42.62], [-4.12, 5.44, 42.17], [-5.18, 3.31, 41.48], [-6.28, 1.11, 41.07], [-4.5, 1.12, 40.61], [-5.57, 6.09, 40.18], [-3.8, 2.52, 39.68], [-2.03, 2.51, 39.23], [-5.95, 1.77, 38.78], [-7.04, 6.74, 38.32], [-5.27, 6.7, 37.86], [-3.5, 3.11, 37.38], [-4.58, 0.95, 36.95], [-2.79, 0.93, 36.47], [-6.73, 0.22, 36.02], [-4.96, 3.77, 35.53], [-6.04, 5.19, 35.09], [-4.27, 1.56, 34.75], [-5.31, 6.61, 34.02], [-3.56, 6.49, 33.69], [-4.59, 4.42, 33.32], [-8.38, 4.03, 43.64], [-6.6, 4.04, 43.39], [-7.62, 2.0, 42.84], [-8.73, 6.9, 42.62], [-6.97, 6.86, 42.17], [-8.03, 4.74, 41.48], [-9.13, 2.54, 41.07], [-7.34, 2.55, 40.61], [-8.42, 0.39, 40.18], [-6.64, 3.95, 39.68], [-4.87, 3.94, 39.23], [-8.8, 3.2, 38.78], [-9.88, 1.03, 38.32], [-8.12, 1.0, 37.86], [-6.35, 4.55, 37.38], [-7.43, 2.39, 36.92], [-5.66, 2.38, 36.48], [-9.58, 1.64, 36.02], [-7.81, 5.19, 35.52], [-8.88, 6.59, 35.09], [-7.09, 3.04, 34.66], [-8.16, 0.95, 34.05], [-6.42, 0.85, 33.74], [-7.45, 5.95, 33.33], [-11.22, 5.46, 43.64], [-9.45, 5.46, 43.39], [-10.46, 3.42, 42.84], [-11.58, 1.19, 42.62], [-9.81, 1.16, 42.17], [-10.87, 6.16, 41.48], [-11.97, 3.96, 41.07], [-10.19, 3.97, 40.61], [-11.27, 1.82, 40.18], [-9.49, 5.38, 39.68], [-7.72, 5.36, 39.23], [-11.65, 4.62, 38.78], [-12.73, 2.45, 38.32], [-10.97, 2.43, 37.85], [-9.2, 5.96, 37.37], [-10.28, 3.8, 36.91], [-8.5, 3.8, 36.46], [-12.43, 3.05, 35.99], [-10.66, 6.6, 35.54], [-11.74, 0.88, 35.07], [-9.98, 4.42, 34.65], [-11.03, 2.33, 33.88], [-9.29, 2.27, 33.78], [-10.23, 0.18, 33.38], [-14.07, 6.89, 43.64], [-12.29, 6.89, 43.39], [-13.31, 4.85, 42.84], [-0.19, 2.62, 42.62], [-12.66, 2.59, 42.17], [-13.72, 0.46, 41.48], [-0.59, 5.39, 41.07], [-13.04, 5.4, 40.61], [-14.11, 3.24, 40.18], [-12.34, 6.8, 39.68], [-10.57, 6.79, 39.23], [-0.26, 6.05, 38.78], [-1.34, 3.88, 38.32], [-13.81, 3.85, 37.85], [-12.05, 0.26, 37.38], [-13.12, 5.23, 36.92], [-11.35, 5.21, 36.47], [-1.04, 4.47, 35.99], [-13.5, 0.9, 35.52], [-0.34, 2.3, 35.08], [-12.81, 5.83, 34.69], [-13.87, 3.71, 33.96], [-12.14, 3.66, 33.71], [-13.2, 1.51, 33.28], [-2.68, 1.18, 43.64], [-0.91, 1.18, 43.39], [-1.92, 6.27, 42.84], [-3.04, 4.04, 42.62], [-1.27, 4.01, 42.17], [-2.33, 1.89, 41.48], [-3.43, 6.81, 41.07], [-1.65, 6.83, 40.61], [-2.73, 4.67, 40.18], [-0.95, 1.1, 39.68], [-13.41, 1.08, 39.23], [-3.11, 0.35, 38.78], [-4.19, 5.3, 38.32], [-2.42, 5.27, 37.85], [-0.65, 1.68, 37.38], [-1.73, 6.65, 36.91], [-14.2, 6.64, 36.45], [-3.88, 5.91, 36.0], [-2.1, 2.32, 35.54], [-3.2, 3.74, 35.09], [-1.42, 0.16, 34.62], [-2.46, 5.17, 34.1], [-0.73, 5.07, 33.71], [-1.87, 3.0, 33.37]], "relaxed_positions_A": [[-3.48, 3.91, 6.76], [-5.08, 5.38, 7.0], [-1.61, 5.0, 6.96], [-0.1, 0.61, 9.07], [-3.65, 2.79, 8.79], [-3.26, 6.9, 9.08], [-6.87, 3.67, 9.12], [-1.58, 5.11, 11.21], [-5.11, 5.51, 11.2], [-7.09, 0.05, 11.53], [-3.54, 3.51, 11.61], [-5.51, 2.0, 11.9], [-1.99, 1.58, 11.89], [-7.07, 6.72, 14.09], [-3.51, 3.97, 14.09], [-3.68, 0.03, 14.09], [-0.12, 3.54, 14.09], [-1.95, 1.61, 16.31], [-5.51, 1.95, 16.31], [-3.56, 3.56, 16.61], [-7.12, 0.0, 16.61], [-5.17, 5.52, 16.9], [-1.61, 5.17, 16.9], [-0.04, 0.41, 19.13], [-3.6, 3.16, 19.13], [-3.44, 7.1, 19.13], [-7.0, 3.59, 19.13], [-1.61, 5.17, 21.35], [-5.17, 5.52, 21.35], [-7.12, 0.0, 21.64], [-3.56, 3.56, 21.64], [-5.51, 1.95, 21.94], [-1.95, 1.61, 21.94], [-7.07, 6.72, 24.16], [-3.51, 3.97, 24.16], [-3.68, 0.03, 24.16], [-0.12, 3.54, 24.16], [-1.86, 1.73, 26.4], [-5.37, 1.69, 26.47], [-3.55, 3.58, 26.68], [-7.2, 6.93, 26.75], [-5.3, 5.3, 26.68], [-1.67, 5.4, 27.0], [-0.61, 1.32, 29.97], [-3.9, 3.49, 29.21], [-3.58, 0.03, 28.9], [-6.98, 3.19, 28.68], [-2.05, 5.54, 31.23], [-4.43, 1.18, 31.66], [-3.36, 3.52, 31.81], [-10.59, 3.91, 6.76], [-12.19, 5.38, 7.0], [-8.72, 5.0, 6.96], [-7.22, 0.61, 9.07], [-10.77, 2.79, 8.79], [-10.38, 6.9, 9.08], [-13.99, 3.67, 9.12], [-8.7, 5.11, 11.21], [-12.23, 5.51, 11.2], [-14.21, 0.05, 11.53], [-10.65, 3.51, 11.61], [-12.63, 2.0, 11.9], [-9.1, 1.58, 11.89], [-14.19, 6.72, 14.09], [-10.63, 3.97, 14.09], [-10.79, 0.03, 14.09], [-7.23, 3.54, 14.09], [-9.07, 1.61, 16.31], [-12.62, 1.95, 16.31], [-10.67, 3.56, 16.61], [0.0, 0.0, 16.61], [-12.28, 5.52, 16.9], [-8.72, 5.17, 16.9], [-7.16, 0.41, 19.13], [-10.72, 3.16, 19.13], [-10.56, 7.1, 19.13], [-14.12, 3.59, 19.13], [-8.72, 5.17, 21.35], [-12.28, 5.52, 21.35], [0.0, 0.0, 21.64], [-10.67, 3.56, 21.64], [-12.62, 1.95, 21.94], [-9.07, 1.61, 21.94], [-14.19, 6.72, 24.16], [-10.63, 3.97, 24.16], [-10.79, 0.03, 24.16], [-7.23, 3.54, 24.16], [-8.96, 1.67, 26.48], [-12.61, 2.01, 26.44], [-10.73, 3.6, 26.51], [-14.2, 0.07, 26.54], [-12.39, 5.5, 26.98], [-8.83, 5.02, 26.97], [-6.93, 6.85, 29.36], [-11.2, 2.46, 30.71], [-9.45, 5.66, 31.6], [-14.07, 4.06, 29.19], [-7.74, 3.04, 31.52], [-12.58, 5.69, 31.44], [-13.01, 1.02, 31.42], [-5.54, 2.6, 43.65], [-3.76, 2.6, 43.4], [-4.78, 0.56, 42.85], [-5.89, 5.46, 42.63], [-4.13, 5.42, 42.19], [-5.19, 3.3, 41.5], [-6.29, 1.1, 41.09], [-4.51, 1.11, 40.63], [-5.58, 6.08, 40.2], [-3.8, 2.51, 39.7], [-2.03, 2.5, 39.25], [-5.96, 1.76, 38.8], [-7.04, 6.72, 38.33], [-5.28, 6.7, 37.89], [-3.51, 3.11, 37.4], [-4.58, 0.96, 36.96], [-2.8, 0.93, 36.49], [-6.74, 0.22, 36.04], [-4.96, 3.77, 35.54], [-6.04, 5.19, 35.1], [-4.29, 1.57, 34.8], [-5.29, 6.65, 34.01], [-3.56, 6.53, 33.74], [-4.55, 4.47, 33.35], [-8.39, 4.02, 43.65], [-6.61, 4.02, 43.4], [-7.63, 1.98, 42.85], [-8.74, 6.88, 42.63], [-6.98, 6.85, 42.19], [-8.04, 4.73, 41.5], [-9.14, 2.52, 41.09], [-7.35, 2.54, 40.63], [-8.43, 0.38, 40.2], [-6.65, 3.94, 39.7], [-4.88, 3.92, 39.25], [-8.81, 3.19, 38.8], [-9.89, 1.02, 38.33], [-8.13, 1.0, 37.88], [-6.36, 4.55, 37.41], [-7.44, 2.39, 36.94], [-5.67, 2.38, 36.51], [-9.59, 1.64, 36.04], [-7.81, 5.2, 35.52], [-8.87, 6.61, 35.09], [-7.1, 3.03, 34.73], [-8.14, 0.98, 34.0], [-6.41, 0.88, 33.73], [-7.42, 5.96, 33.37], [-11.23, 5.45, 43.65], [-9.45, 5.45, 43.4], [-10.47, 3.41, 42.85], [-11.58, 1.18, 42.63], [-9.82, 1.15, 42.19], [-10.88, 6.15, 41.5], [-11.98, 3.95, 41.09], [-10.2, 3.96, 40.63], [-11.27, 1.8, 40.2], [-9.5, 5.36, 39.7], [-7.73, 5.35, 39.25], [-11.65, 4.61, 38.8], [-12.73, 2.45, 38.33], [-10.97, 2.43, 37.88], [-9.2, 5.95, 37.39], [-10.28, 3.8, 36.91], [-8.52, 3.8, 36.47], [-12.44, 3.06, 36.01], [-10.66, 6.6, 35.53], [-11.75, 0.9, 35.09], [-9.98, 4.41, 34.63], [-11.03, 2.36, 33.9], [-9.29, 2.28, 33.75], [-10.24, 0.21, 33.42], [-14.08, 6.87, 43.65], [-12.3, 6.87, 43.4], [-13.32, 4.83, 42.85], [-0.2, 2.61, 42.63], [-12.67, 2.57, 42.19], [-13.73, 0.45, 41.5], [-0.6, 5.37, 41.09], [-13.05, 5.39, 40.63], [-14.12, 3.23, 40.2], [-12.34, 6.79, 39.7], [-10.57, 6.77, 39.25], [-0.27, 6.04, 38.8], [-1.34, 3.87, 38.34], [-13.81, 3.85, 37.88], [-12.04, 0.26, 37.4], [-13.13, 5.23, 36.93], [-11.35, 5.21, 36.47], [-1.05, 4.47, 36.03], [-13.51, 0.9, 35.53], [-0.35, 2.31, 35.09], [-12.82, 5.85, 34.73], [-13.88, 3.74, 33.97], [-12.15, 3.67, 33.69], [-13.18, 1.58, 33.28], [-2.69, 1.17, 43.65], [-0.91, 1.17, 43.4], [-1.93, 6.26, 42.85], [-3.04, 4.03, 42.63], [-1.28, 4.0, 42.19], [-2.34, 1.87, 41.5], [-3.44, 6.8, 41.09], [-1.66, 6.81, 40.63], [-2.73, 4.65, 40.2], [-0.96, 1.09, 39.7], [-13.42, 1.07, 39.25], [-3.11, 0.33, 38.8], [-4.19, 5.3, 38.34], [-2.43, 5.27, 37.87], [-0.66, 1.68, 37.41], [-1.73, 6.66, 36.93], [-14.21, 6.64, 36.48], [-3.89, 5.91, 36.04], [-2.11, 2.32, 35.54], [-3.2, 3.74, 35.09], [-1.43, 0.16, 34.67], [-2.45, 5.22, 34.1], [-0.73, 5.1, 33.73], [-1.86, 3.06, 33.37]], "largest_force_eV_per_A": 0.071}, "notes_on_the_results": {"warnings": ["Alone, the slab of Sr₃GeO has states deep in its gap, as a face that isn't fully reconstructed does. Its bare levels, the dipole and the work may therefore be far from a real surface's, and so may the line-up where the crystals hardly bond.", "The Fermi level has reached r²SCAN's own valence band, whose carriers hold it back, so the barriers are less sure. The edges are read just behind the relaxed atoms.", "A negative barrier's size isn't reliable, since the edges were corrected after the charge had settled, and the k-mesh misses the band's extremum. It means that there is little or no barrier, and that the other is about the gap.", "The joined cell has rearranged, moving an atom of O in Sr₃GeO by 3.5 Å, and another search could end elsewhere.", "The crystals have begun to react or mix, and the values include that. These atoms have lost at least half of their shortest bonds to their own crystal, and are bonded to the other: 2 Sr of Sr₃GeO (from O to B).", "Alone, the slab of Sr₃GeO has rearranged, moving an atom of O by 5.1 Å. Its bare levels are that slab's, and the work is measured against it."]}, "run_times": ["structure search with the learned potential PET-MAD and D3 (220 atoms): 819 s on 16 vCPUs (AMD EPYC).", "r²SCAN+rVV10 potentials and edges of a bulk crystal in our DFT code (20 atoms): 9 s on 16 vCPUs (AMD EPYC).", "HSE06 band edges of a bulk crystal in our DFT code (20 atoms): 9 s on 60 vCPUs (AMD EPYC).", "r²SCAN+rVV10 relaxation of a slab in our DFT code, 5 runs (100 to 220 atoms): 117 to 1,125 s each on 16 vCPUs (Intel Xeon).", "r²SCAN+rVV10 single point of a slab in our DFT code, 2 runs (220 atoms): 213 to 445 s each on 60 vCPUs (AMD EPYC, Intel Xeon).", "r²SCAN+rVV10 single point of a slab in our DFT code (100 atoms): 578 s on 16 vCPUs (Intel Xeon).", "r²SCAN+rVV10 single point of a slab in our DFT code, 2 runs (120 atoms): 78 to 200 s each on 16 vCPUs (Intel Xeon)."]}